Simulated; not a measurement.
{"formula": "LaCu4Ge2", "space_group": "Cmmm", "property": "Bader charges", "method": {"name": "r²SCAN, with Bader's analysis of the density", "program": "our DFT code", "known_error": "In our tests on over 100 crystals, our DFT code's and VASP's mean charges of an element differed by 0.01 e in the median, and by about 0.3 e at most, in perchlorates, where our DFT code's match a calculation with all the electrons."}, "notes": ["A Bader charge is not an oxidation state: in a salt it's usually smaller, and in an alloy it also counts how the atoms share the space.", "Our own script averages the atoms' charges, and gives any maximum of the density on a bond between two like atoms of a non-metal or metalloid to those atoms.", "Electrons between the atoms, as in an electride, count as an atom's unless the density has a maximum there."], "structure": {"cell": {"a": 4.178, "b": 13.048, "c": 4.188}, "sites": [["La", "2a", 0, 0, 0], ["Cu", "4i", 0, 0.305, 0], ["Cu", "4j", 0, 0.1939, 0.5], ["Ge", "4j", 0, 0.3994, 0.5]], "relaxed_in": "r²SCAN", "starting_structure": "a guess, made by putting other elements into a known structure and scaling its cell"}, "values": {"mean_charges_e": {"La": 1.52, "Cu": -0.11, "Ge": -0.55}, "mean_basin_volumes_Å3": {"La": 21.4, "Cu": 13.7, "Ge": 19.0}}, "ground_state": {"method": "r²SCAN", "program": "our DFT code", "energy_above_hull_meV_per_atom": 74, "magnetic_order": "none"}, "run_times": {"this_property": ["Our DFT code, r²SCAN single point with Bader charges (7 atoms, 768 k-points): 35 s on 4 vCPUs (AMD EPYC)."]}}